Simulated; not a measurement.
{"formula": "MgAs2O6", "space_group": "P6_3/mcm", "property": "lattice thermal conductivity", "of": {"temperature_K": 300}, "method": {"name": "the phonons' Boltzmann equation with three-phonon, four-phonon and isotope scattering, and wave-like tunnelling between branches, on forces from r²SCAN", "program": "The DFT code, phono3py 4.13 and FourPhonon 1.3, with our own scripts for the force constants", "known_error": "In our test of r²SCAN near 300 K on 44 crystals that are bonded in three dimensions, it lay typically 13% above single crystals' measured values and 50% above polycrystals', and one in ten was off by a factor of 2."}, "notes": ["The conductivity is a mean over directions, for the perfect lattice as it is at 0 K, whether or not that survives to this temperature.", "The force constants were fitted to the forces in 52 randomly displaced supercells, with Born charges found by perturbation theory with r²SCAN.", "The strongest bonds set the cubic forces' share, which says little of a loosely held atom.", "The carriers' medians are weighted by the heat that each mode carries, and that of the free path needn't be the product of the other two. These medians follow whichever modes still carry the heat, so more scattering can raise them.", "The carriers' speed along a direction is only its part that way, and the figures that name no direction are of the mean.", "Branches are counted from the lowest at each wavevector.", "The phonons' mesh has 405 wavevectors, and a listed mode's share of the heat is that of all its equivalent wavevectors together. The modes nearest Γ also stand for the longer waves that the mesh misses, so their shares, and those of the lowest frequencies, depend on the mesh.", "Tunnelling between branches is in the conductivity, and is left out of the shares of the heat and of the medians.", "The crystal is taken as perfectly ordered, and any mixing of its elements on one kind of site, as in a solid solution, would usually lower the conductivity, and greatly if their masses differ widely.", "Wavevectors q are in the reciprocal axes of the conventional cell.", "The remaining notes are on the crystal's structure and ground state.", "The gap in r²SCAN is typically 20 to 30% too narrow, by our tests."], "caution": "Some of these results are doubtful; see the notes after them.", "structure": {"cell": {"a": 4.751, "c": 9.483}, "sites": [["Mg", "2a", 0, 0, 0.25], ["As", "4d", "1/3", "2/3", 0], ["O", "12k", 0.363, 0, 0.1072]], "relaxed_in": "r²SCAN", "starting_structure": "a guess, made by putting other elements into another crystal's structure, and relaxing or resizing it with learned potentials"}, "values": {"conductivity_W_per_m_K": 15, "conductivity_by_axis_W_per_m_K": {"a": 18, "b": 18, "c": 9.2}, "isotopically_pure_conductivity_W_per_m_K": 15, "conductivity_in_100_nm_grains_W_per_m_K": 11, "conductivity_by_axis_within_one_100_nm_grain_W_per_m_K": {"a": 12, "b": 12, "c": 6.8}, "frequency_below_which_heat_is_carried_in_100_nm_grains_cm-1": {"50%": 128, "90%": 379}, "percent_of_heat_by_the_lowest_three_branches_in_100_nm_grains": 43, "lattice_thermal_diffusivity_mm2_per_s": 5.6, "isochoric_heat_capacity_MJ_per_m3_K": 2.73, "heat_carriers": {"median_free_path_nm": 35, "median_speed_km_per_s": 4.7, "median_lifetime_ps": 6.5, "percent_of_heat_capacity_that_carries_half_the_heat": 1.6}, "heat_carriers_along_the_best_direction": {"median_speed_km_per_s": 4.1, "median_lifetime_ps": 6.8, "percent_of_heat_capacity_that_carries_half_the_heat": 0.75}, "heat_carriers_along_the_worst_direction": {"median_speed_km_per_s": 5.0, "median_lifetime_ps": 6.2, "percent_of_heat_capacity_that_carries_half_the_heat": 0.52}, "frequency_below_which_heat_is_carried_cm-1": {"50%": 106, "90%": 303}, "percent_of_heat_by_frequency_cm-1": {"0 to 50": 9, "50 to 100": 37, "100 to 150": 29, "150 to 200": 11, "200 to 250": 1, "250 to 300": 3, "300 to 350": 2, "350 to 400": 3, "400 to 450": 1, "over 450": 4}, "percent_of_heat_by_branch": {"1": 13, "2": 13, "3": 18, "4": 18, "5": 19, "6": 3, "7 to 54": 16}, "modes_that_carry_the_most_heat": [{"branch": 4, "at": "q = (1/9, 0, 0)", "equivalent_wavevectors": 6, "frequency_cm-1": 78, "speed_km_per_s": 8.5, "lifetime_ps": 20, "percent_of_heat": 6.1}, {"branch": 2, "at": "q = (1/9, 0, 0)", "equivalent_wavevectors": 6, "frequency_cm-1": 43, "speed_km_per_s": 4.7, "lifetime_ps": 59, "percent_of_heat": 5.7}, {"branch": 4, "at": "q = (1/9, 0, 1/5)", "equivalent_wavevectors": 12, "frequency_cm-1": 78, "speed_km_per_s": 8.2, "lifetime_ps": 10, "percent_of_heat": 4.8}, {"branch": 3, "at": "q = (1/9, 0, 2/5)", "equivalent_wavevectors": 12, "frequency_cm-1": 76, "speed_km_per_s": 7.3, "lifetime_ps": 11, "percent_of_heat": 3.4}, {"branch": 3, "at": "q = (1/9, 0, 1/5)", "equivalent_wavevectors": 12, "frequency_cm-1": 50, "speed_km_per_s": 6.4, "lifetime_ps": 12, "percent_of_heat": 3.2}, {"branch": 5, "at": "q = (1/9, 1/9, 1/5)", "equivalent_wavevectors": 12, "frequency_cm-1": 131, "speed_km_per_s": 7.7, "lifetime_ps": 9.6, "percent_of_heat": 3.1}, {"branch": 5, "at": "q = (1/9, 1/9, 0)", "equivalent_wavevectors": 6, "frequency_cm-1": 132, "speed_km_per_s": 7.9, "lifetime_ps": 13, "percent_of_heat": 2.4}, {"branch": 1, "at": "q = (1/9, 0, 1/5)", "equivalent_wavevectors": 12, "frequency_cm-1": 44, "speed_km_per_s": 4.6, "lifetime_ps": 14, "percent_of_heat": 2.1}], "heat_capacity_weighted_anharmonic_linewidth_percent_of_frequency": 1.9, "cubic_forces_at_classical_thermal_displacements_percent_of_harmonic": 11, "four_phonon_percent_of_heat_carrying_phonons_scattering": 7, "tunnelling_percent_of_conductivity": 3}, "ground_state": {"method": "r²SCAN", "program": "dft", "energy_above_hull_meV_per_atom": 47, "magnetic_order": "none"}, "notes_on_the_results": {"notes": ["The conductivity would be 8% higher without four-phonon scattering, and 1% lower in the relaxation-time approximation.", "Our own correction for the longest sound waves, which phono3py's mesh samples poorly, gives 11% of the conductivity.", "The grains' walls are taken to scatter every phonon. The conductivity in grains includes 0.47 W/(m K) of tunnelling, which was calculated again with the walls' scattering added to the modes' widths. The values by axis within one grain include tunnelling.", "Tunnelling isn't calculated again for the mean values without four-phonon scattering and with one isotope of each element, but is held at 0.46 W/(m K).", "By the fitted force constants, the lowest optical mode at Γ is 20 cm⁻¹, moving the atoms mostly perpendicular to c, with 59% of its kinetic energy on As and 41% on O; and the lowest mode of the waves that double the cell, at A, is 16 cm⁻¹, moving the atoms mostly perpendicular to c, with 57% of its kinetic energy on As and 38% on O. Under 40 cm⁻¹ the fit can be off by tens of cm⁻¹, and can hide a weak instability. A mode can be low because its atoms are heavy, so these shares needn't show which atom is held most loosely.", "In its harmonic spectrum, by frozen waves, a mode at Γ or on the zone's boundary is too soft, beside the calculation's noise, to be sure of its frequency or that it's real.", "The remaining notes are on the crystal's structure and ground state.", "The crystal lies 47 meV per atom above another structure of this formula, one built by analogy with a form of CaAs₂O₆, in space group P-31m."]}, "run_times": {"this_property": ["Drawing of randomly displaced supercells: 2 s on 4 vCPUs (AMD EPYC).", "r²SCAN single point, 46 runs: from 8 s to 16 s (both of those: 90 atoms, 4 k-points) on 16 vCPUs, summing to 8.5 min.", "r²SCAN single point, 10 runs (54 atoms): from 12 s (6 k-points) to 22 s (2×2×2 k-mesh) on 4 vCPUs (AMD EPYC), summing to 2.4 min.", "r²SCAN DFPT permittivity and Born charges with their ground state (18 atoms, 75 k-points, further k-points of its own for the field's response): 11 s on 16 vCPUs (AMD EPYC).", "phono3py and FourPhonon, phonon Boltzmann transport with three-phonon scattering and randomly sampled four-phonon processes, after a fit of force constants to given forces (18 atoms, 405 three-phonon q-points): 2.8 min on 16 vCPUs (AMD EPYC).", "Together these used 3.2 vCPU-hours."]}}